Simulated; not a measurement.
{"series": "Adsorption of CF2 on hexagonal La₂O₃(0001)", "what_changes": "how the surface is ended", "about": "These values are gathered from the members' own records, and the series may have further members that aren't given here. A pair of members is compared in the methods that have both. The methods disagree on it if two put it in opposite orders, each by more than any stated margin, and it's otherwise too close to tell if one is within that margin. Signs are counted likewise. A percentage is null where the mean size is within the margin. Agreement between methods doesn't show that they're right.", "quantities": [{"quantity": "adsorption energy, in eV", "methods_and_checks": ["Plane-wave PAW DFT, with one adsorbate in a periodic slab's cell. A learned potential proposed the poses, r²SCAN+rVV10 relaxed the best, and the other functionals took its lowest structure, which they relaxed again on metals and left as it was elsewhere, so another form may be lower in them. Each value is for the lowest structure found in which the adsorbate stays whole, counted from the clean slab and the free adsorbate, and is negative for binding. A member that reacted in every start, or in effect in its lowest structure, is missing. Reactions weren't searched for and no barrier was calculated, so a member with no remark on a lower product may be only metastable too. Members can also differ in their cell, as each one's coverage shows, and unlike surfaces in their slab's thickness and in how fully they're ended."], "members": [{"member": "bare hexagonal La₂O₃(0001)", "note": "0.8 per nm²; C bonded to the surface's La at 2.63 Å; the search also met a lower product of a reaction, at -4.55 eV in r²SCAN+rVV10; its class is unchecked against measurements", "r²SCAN+rVV10": -1.99, "rev-vdW-DF2": -1.74, "RPBE-D3": -1.36, "HSE06-D3": -2.02, "ωB97M-V": -1.82}, {"member": "fluorinated hexagonal La₂O₃(0001), with 15.0 F per nm²", "note": "0.8 per nm²; C bonded to the surface's La at 2.89 Å; counted from a metastable form of the clean slab; its class is unchecked against measurements", "r²SCAN+rVV10": -0.6, "rev-vdW-DF2": -0.47, "RPBE-D3": -0.32, "HSE06-D3": -0.53, "ωB97M-V": -0.53}, {"member": "hydroxylated hexagonal La₂O₃(0001), with 10.0 OH per nm²", "note": "0.8 per nm²; C bonded to the surface's O at 1.41 Å, hydrogen-bonded, with 1 La–O bond of the slab opened; counted from a metastable form of the clean slab; the search also met a lower product of a reaction, at -4.50 eV in r²SCAN+rVV10; its class is unchecked against measurements", "r²SCAN+rVV10": -1.77, "rev-vdW-DF2": -1.57, "RPBE-D3": -1.23, "HSE06-D3": -1.78, "ωB97M-V": -1.61}], "agreement": {"margin": 0.05, "all methods": {"on_each_member's_sign": {"agree": 3, "disagree": 0}, "on_each_pair's_order": {"agree": 3, "disagree": 0}}, "rev-vdW-DF2 against r²SCAN+rVV10": {"on_each_member's_sign": {"agree": 3, "disagree": 0}, "on_each_pair's_order": {"agree": 3, "disagree": 0}, "mean_difference": 0.193, "mean_absolute_difference_as_percent_of_the_mean_size": 13.3, "mean_absolute_difference_in_changes_between_members_as_percent_of_their_mean_size": 8.6}, "RPBE-D3 against r²SCAN+rVV10": {"on_each_member's_sign": {"agree": 3, "disagree": 0}, "on_each_pair's_order": {"agree": 3, "disagree": 0}, "mean_difference": 0.483, "mean_absolute_difference_as_percent_of_the_mean_size": 33.3, "mean_absolute_difference_in_changes_between_members_as_percent_of_their_mean_size": 25.2}, "HSE06-D3 against r²SCAN+rVV10": {"on_each_member's_sign": {"agree": 3, "disagree": 0}, "on_each_pair's_order": {"agree": 3, "disagree": 0}, "mean_difference": 0.01, "mean_absolute_difference_as_percent_of_the_mean_size": 2.5, "mean_absolute_difference_in_changes_between_members_as_percent_of_their_mean_size": 7.2}, "ωB97M-V against r²SCAN+rVV10": {"on_each_member's_sign": {"agree": 3, "disagree": 0}, "on_each_pair's_order": {"agree": 3, "disagree": 0}, "mean_difference": 0.133, "mean_absolute_difference_as_percent_of_the_mean_size": 9.2, "mean_absolute_difference_in_changes_between_members_as_percent_of_their_mean_size": 7.2}}}]}